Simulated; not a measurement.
{"formula": "Ca4Pt3Ag", "space_group": "Pmm2", "property": "orbital make-up of the electronic states", "method": {"name": "r²SCAN, with Löwdin's projections of the states", "program": "our DFT code", "known_error": "In our tests on 61 crystals, our DFT code and VASP agreed within 0.05 eV on a centre and 1 point on a share nine times in ten, but another choice of orbitals often changes a share by 10 to 60% of itself, and typically moves a centre by 0.1 eV, or by 0.3 for an early metal's d and 0.7 for a metal's p."}, "notes": ["Our DFT code projects the states on free atoms' orbitals, made orthogonal by Löwdin's method, and our own script averages over energy, so counts and shares are approximate.", "A shell's centre is the mean energy of the middle 80% of its filled states, over all its element's atoms, and its marks are the means around their 10% and 90% points. Its count includes its share of the bonds, so a formally empty shell has one too.", "Energies are from the Fermi level, and states are counted down to −12 eV. A shell may have gaps between its marks, so its centre is a mean and needn't be a level. Weight in a distant band can pull a mark far out, and the centre too.", "Densities of states are of both spins, and are converged to about 5%, except beside narrow peaks and in dips. Those at the Fermi level are averaged over about 0.1 eV, so beside a steep edge they take in its tail.", "The empty d shell of Ca is projected on for the shares, and not for the counts.", "The d shell of Ca is wide enough to take in part of the neighbours' states, so its weight at the Fermi level can be too high.", "These states are calculated without spin–orbit coupling, which would split Pt 5d."], "caution": "Some of these results are doubtful; see the notes after them.", "values": {"filled_shells": {"Pt 5d": {"electrons_per_atom": 9.5, "centre_eV": -2.62, "lower_mark_eV": -3.8, "upper_mark_eV": -1.5}, "Ag 4d": {"electrons_per_atom": 9.9, "centre_eV": -5.35, "lower_mark_eV": -5.7, "upper_mark_eV": -4.3}}, "states_at_the_fermi_level_per_eV_per_atom": 0.26, "mean_states_per_eV_per_atom_in_ranges_from_the_fermi_level": {"−1.5 to 0 eV": 0.49, "−0.3 to 0 eV": 0.23, "0 to 0.3 eV": 0.34, "0 to 1.5 eV": 0.47}, "shares_at_the_fermi_level_percent": {"Ca 3d": 33, "Pt 5d": 13, "Ag 4d": 1, "the rest": 54}, "states_at_the_fermi_level_per_eV_per_atom_of_its_element": {"Ca 3d": 0.17, "Pt 5d": 0.088, "Ag 4d": 0.014}}, "structure": {"cell": {"a": 3.959, "b": 4.418, "c": 10.767}, "sites": [["Ca", "1a", 0, 0, 0], ["Ca", "1b", 0, 0.5, 0.297], ["Ca", "1c", 0.5, 0, 0.5068], ["Ca", "1d", 0.5, 0.5, 0.7741], ["Pt", "1a", 0, 0, 0.725], ["Pt", "1b", 0, 0.5, 0.5672], ["Pt", "1c", 0.5, 0, 0.2215], ["Ag", "1d", 0.5, 0.5, 0.0706]], "relaxed_in": "r²SCAN", "starting_structure": "a guess, made by putting other elements into a known structure and scaling its cell"}, "ground_state": {"method": "r²SCAN", "program": "our DFT code", "energy_above_hull_meV_per_atom": 22, "magnetic_order": "none"}, "notes_on_the_results": {"notes": ["Within 1.5 eV of the Fermi level the density of states, per eV and atom and averaged over about 0.1 eV, is highest (1.21) at −1.35 eV. Within 1.5 eV of the Fermi level it is lowest (0.11) at −0.65 eV.", "The rest of the states lies in shells that aren't named, such as most elements' outer s, or in no orbital, as between the atoms. At the Fermi level it is so large that the named shells are a poor description. Most metals' empty p shells aren't projected on, so their neighbours' counts and shares take in part of that weight."]}, "run_times": {"this_property": ["Our DFT code, r²SCAN single point with density of states, 2 runs (8 atoms, 288 k-points, 1,530-point k-mesh for the density of states): 35 to 42 s each on 16 vCPUs (AMD EPYC).", "Of these, the runs added for the analysis of the shells (methods run: r²SCAN) used 9.3 vCPU-minutes.", "Of these, the runs added for the analysis of the Fermi level (methods run: r²SCAN) used 11 vCPU-minutes.", "A calculation may also rest on runs that weren't added for it."]}}